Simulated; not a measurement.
{"series": "Diffusion of H along grain boundaries of Ni (fcc)", "what_changes": "the boundary", "about": "These values are gathered from the members' own records, and the series may have further members that aren't given here. A pair of members is compared in the methods that have both. The methods disagree on it if two put it in opposite orders, each by more than any stated margin, and it's otherwise too close to tell if one is within that margin. Signs are counted likewise. A percentage is null where the mean size is within the margin. Agreement between methods doesn't show that they're right.", "quantities": [{"quantity": "activation energy in the easiest direction, in eV", "methods_and_checks": ["Each activation energy counts from the lowest state in its own cell, so a boundary that binds the mover can have a higher one than the crystal and still carry more. H, B, C, N and O were made to travel only as interstitials. This sort missed its lab check, of activation energies in metals. Differences between guests in one metal were off by 0.41 eV, or 148% of their measured size. Differences between metals' self-diffusion were off by 0.50 eV, or 54% of their measured size. Most guests' measurements are of the triple product, which includes segregation, and were compared with the route's top over the guest in the perfect crystal. The median of three of our higher-energy boundaries stood for a polycrystal. Each was taken in its easiest direction, though a real polycrystal needs the harder ones too."], "members": [{"member": "Σ11 (113)[1-10] symmetric tilt boundary"}, {"member": "Σ5 (310)[001] symmetric tilt boundary"}, {"member": "Σ5 (210)[001] symmetric tilt boundary"}]}, {"quantity": "segregation energy of the lowest state, in eV (negative where it's bound)", "methods_and_checks": ["Each activation energy counts from the lowest state in its own cell, so a boundary that binds the mover can have a higher one than the crystal and still carry more. H, B, C, N and O were made to travel only as interstitials. This sort missed its lab check, of activation energies in metals. Differences between guests in one metal were off by 0.41 eV, or 148% of their measured size. Differences between metals' self-diffusion were off by 0.50 eV, or 54% of their measured size. Most guests' measurements are of the triple product, which includes segregation, and were compared with the route's top over the guest in the perfect crystal. The median of three of our higher-energy boundaries stood for a polycrystal. Each was taken in its easiest direction, though a real polycrystal needs the harder ones too."], "members": [{"member": "Σ11 (113)[1-10] symmetric tilt boundary"}, {"member": "Σ5 (310)[001] symmetric tilt boundary"}, {"member": "Σ5 (210)[001] symmetric tilt boundary"}]}, {"quantity": "activation energy in the easiest direction less the perfect crystal's, in eV", "methods_and_checks": ["Each activation energy counts from the lowest state in its own cell, so a boundary that binds the mover can have a higher one than the crystal and still carry more. H, B, C, N and O were made to travel only as interstitials. This sort missed its lab check, of activation energies in metals. Differences between guests in one metal were off by 0.41 eV, or 148% of their measured size. Differences between metals' self-diffusion were off by 0.50 eV, or 54% of their measured size. Most guests' measurements are of the triple product, which includes segregation, and were compared with the route's top over the guest in the perfect crystal. The median of three of our higher-energy boundaries stood for a polycrystal. Each was taken in its easiest direction, though a real polycrystal needs the harder ones too."], "members": [{"member": "Σ11 (113)[1-10] symmetric tilt boundary"}, {"member": "Σ5 (310)[001] symmetric tilt boundary"}, {"member": "Σ5 (210)[001] symmetric tilt boundary"}]}, {"quantity": "activation energy of that mover's dilute flux in the easiest direction less the perfect crystal's, in eV (with the segregation energy counted)", "methods_and_checks": ["Each activation energy counts from the lowest state in its own cell, so a boundary that binds the mover can have a higher one than the crystal and still carry more. H, B, C, N and O were made to travel only as interstitials. This sort missed its lab check, of activation energies in metals. Differences between guests in one metal were off by 0.41 eV, or 148% of their measured size. Differences between metals' self-diffusion were off by 0.50 eV, or 54% of their measured size. Most guests' measurements are of the triple product, which includes segregation, and were compared with the route's top over the guest in the perfect crystal. The median of three of our higher-energy boundaries stood for a polycrystal. Each was taken in its easiest direction, though a real polycrystal needs the harder ones too."], "members": [{"member": "Σ11 (113)[1-10] symmetric tilt boundary"}, {"member": "Σ5 (310)[001] symmetric tilt boundary"}, {"member": "Σ5 (210)[001] symmetric tilt boundary"}]}]}